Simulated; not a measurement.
{"reaction": "SiH3N(CH3)2 + AlH3 → SiH4 + AlH2(N(CH3)2)", "what": "Exchange of ligands in the gas: N(CH3)2 on Si changes places with H on the Al of AlH3.", "about": "One reaction of two uncharged molecules in the gas. The first is a precursor for atomic layer or chemical vapour deposition, a fragment of one or the product of its earlier exchanges, and the other a co-reactant, etchant, by-product or radical that it may meet. Such reactions run where doses overlap, and are only analogues of those on a surface. The reaction was listed by rule, so the same pair may react faster in another way, and its molecules may never have been made. Each is taken as a monomer, though some, such as BH3 and many of Al's, dimerise. Formulas show which atoms are joined, and no multiple bonds.", "method": {"program": "PySCF 2.15.1, in Gaussian basis sets with density fitting. Elements beyond Kr have scalar-relativistic core potentials, and lighter ones no relativity.", "search": "The learned potential OrbMol-v2 searched each molecule's shapes, conformers and spins. It sought the path from random guesses with the bonds half made, and by drawing the free molecules together, and followed each saddle down on both sides. Isomers of one complex are taken to interconvert freely.", "structures": "The lowest few forms of each molecule and the lowest path's saddles were relaxed in ωB97X-D3(BJ), in def2-TZVP with def2-SVP on C and H. So were that path's intermediates, and the reactants' complex and the deepest one where the potential binds them by over 34 kJ/mol, in one whole spin. That functional also gave the harmonic vibrations (by finite differences), the dipoles, the Mayer bond orders and the Hirshfeld charges, whose free atoms are spherical, spin-restricted Hartree–Fock ones.", "energies": "Single points on those structures in def2-TZVPD, with no counterpoise correction. ωB97M-V is the main method, and each molecule has the spin that is lowest in it. Open shells are unrestricted, and so is a singlet saddle, pair's complex or molecule with a partly filled d shell, where ωB97X-D3(BJ) finds that lower. Those states were tested for stability only in that functional, from which the others start. The d⁰ molecules of Cr, Ru and Os were tested too, unless a doubt says otherwise, but are taken as open shells only where all four functionals prefer that by 8 kJ/mol or more, since exact exchange favours it. Other singlet molecules are restricted and untested. r²SCAN has no exact exchange, and usually puts barriers too low. Spin–orbit coupling is left out, but for the levels of free O, OH and halogen atoms, which are from separate first-order PBE0 runs in our DFT code.", "CCSD(T)": "On restricted Hartree–Fock orbitals with a frozen core, in def2-TZVPP, plus MP2's change on going to def2-QZVPP. It isn't extrapolated to a complete basis. Transition metals' outer s and p shells, and the d shells of Ga to Br and In to I, are correlated in these valence bases with no counterpoise correction, which overbinds their saddles and complexes (by up to 26 kJ/mol, or 39%, in a few tests in MP2).", "thermal_terms": "Ideal gases at 1 bar, of rigid rotors with unscaled harmonic vibrations, each in one conformer. The entropy of modes under about 100 cm⁻¹ is damped by Grimme's formula. All the methods share these terms.", "rates": "Transition-state theory from the free reactants over each saddle, with Eckart's tunnelling. That is in series with their meeting, as hard spheres 5 Å across, and with the products' parting, by detailed balance with such a meeting (or for a single product, with its falling apart at kT/h). They're forward rates, in the limit of high pressure, with any complex in a steady state. An error of 10 kJ/mol changes one eightfold at 300 °C. The shared entropies' error can be tenfold too, and isn't in the spread."}, "known_errors": ["Against measurements on small molecules, ωB97M-V missed three of our five marks. Its reaction enthalpies are off by 7 kJ/mol on average (8%) in 27 cases with no transition metal, which passed, and by 20 (24%) in 14 with one, which missed. Its 16 rates of abstraction are off threefold on average, which passed. Its 12 other rates are off twentyfold, and their changes between like cases by 106%, which missed. The worst are its only two of transition metals: Ti(NMe2)4 with NH3 is ten million times too slow, for no known reason, and Fe(CO)4 with H2, which changes spin, 20,000 times too fast. Its 20 activation energies are off by 7 kJ/mol (42%), which missed. In that order CCSD(T), which lacks that Ti case, is off by 6%, 16%, elevenfold, eightfold and 21%. Four more cases have no calculated rate. Nearly all the rates are of silanes and germanes, and none is of Mo, W, Ru, Rh or Ir, nor of an exchange between centres, a silylation, an addition to an oxo or a transfer of O.", "In 47 random cases with a rate, most of them small, a separate search from other random starts gave one over ten times higher in 1 (2%), by 300,000 times, and over ten times lower in 2.", "DFT refines only the potential's lowest saddle for a stage, unless that fails. "], "molecules": {"SiH3N(CH3)2": {"spin": "singlet", "reacting_bonds": ["Si–N 1.72 Å, order 1.11"], "charges_e": ["Si +0.34"], "dipole_D": 1.06, "symmetry_number": 1}, "AlH3": {"spin": "singlet", "reacting_bonds": ["Al–H 1.59 Å, order 0.95"], "charges_e": ["Al +0.49"], "dipole_D": 0.0, "symmetry_number": 6}, "SiH4": {"spin": "singlet", "reacting_bonds": ["Si–H 1.48 Å, order 0.96"], "charges_e": ["Si +0.29"], "dipole_D": 0.0, "symmetry_number": 12}, "AlH2(N(CH3)2)": {"spin": "singlet", "reacting_bonds": ["Al–N 1.77 Å, order 1.20"], "charges_e": ["Al +0.49"], "dipole_D": 1.06, "symmetry_number": 2}}, "reaction_enthalpy_at_298_K_kJ_mol": {"ωB97M-V": -54.0, "PW6B95-D3(BJ)": -56.5, "PBE0-D3(BJ)": -55.3, "r²SCAN-D4": -60.7, "CCSD(T)": -57.3, "range": "6.7 kJ/mol, 12% of their mean size", "signs": "agree"}, "of_which_zero_point_kJ_mol": 3.6, "reaction_entropy_at_298_K_J_mol_K": -16.9, "ωB97M-V_reaction_free_energy_at_1_bar_kJ_mol": {"100 °C": -47.9, "200 °C": -46.5, "300 °C": -45.1, "400 °C": -43.7}, "paths": [{"whole_spin": "singlet", "tries": 192, "path": "The lowest found. A lower one may exist.", "stages": [{"saddle_between": "the reactants' complex and the products' complex, by descents on the potential, whose saddle is like this one", "imaginary_mode_cm-1": "119i", "enthalpy_over_the_free_reactants_at_298_K_kJ_mol": {"ωB97M-V": -45.0, "PW6B95-D3(BJ)": -51.7, "PBE0-D3(BJ)": -56.0, "r²SCAN-D4": -57.7, "CCSD(T)": -45.3, "range": "12.7 kJ/mol, 25% of their mean size", "signs": "agree"}, "of_which_zero_point_kJ_mol": 14.5, "entropy_at_298_K_J_mol_K": -170.1, "parting": ["Si–N 2.05 Å, order 0.52", "Al–H 1.76 Å, order 0.39"], "forming": ["Si–H 1.64 Å, order 0.55", "Al–N 1.89 Å, order 0.70"], "other_bonds_between_the_two": ["Si–Al 2.70 Å, order 0.24"], "charge_on_the_first_reactants_atoms_e": 0.0, "structure_Å": "C 0.00 0.00 0.00; H -0.74 0.57 0.59; H -0.30 -1.06 0.01; H 0.98 0.09 0.49; N 0.08 0.51 -1.37; C -1.18 0.31 -2.09; H -2.02 0.81 -1.56; H -1.42 -0.76 -2.19; H -1.12 0.74 -3.10; Si 0.61 2.49 -1.44; H 1.11 3.83 -1.91; H -0.84 2.80 -1.34; H 1.38 2.32 -0.17; Al 1.60 0.18 -2.45; H 2.93 -0.07 -1.61; H 1.30 -0.48 -3.85; H 1.45 1.92 -2.73"}], "lowest_complexes_found": [{"what": "the reactants' complex", "enthalpy_over_the_free_reactants_at_298_K_kJ_mol": {"ωB97M-V": -113.0, "PW6B95-D3(BJ)": -110.2, "PBE0-D3(BJ)": -113.5, "r²SCAN-D4": -115.8, "range": "5.6 kJ/mol, 5% of their mean size", "signs": "agree"}, "entropy_at_298_K_J_mol_K": -156.1, "parting": ["Si–N 1.79 Å, order 0.89", "Al–H 1.61 Å, order 0.93"], "forming": ["Si–H 2.98 Å, order 0.03", "Al–N 2.04 Å, order 0.49"], "charge_on_the_first_reactants_atoms_e": 0.3}]}], "rates": {"°C": [100, 200, 300, 400], "log10_rate_constant_cm3_per_molecule_and_s": {"ωB97M-V": [-9.5, -10.1, -10.8, -11.2], "PW6B95-D3(BJ)": [-9.3, -9.6, -10.2, -10.7], "PBE0-D3(BJ)": [-9.3, -9.4, -9.9, -10.4], "r²SCAN-D4": [-9.3, -9.4, -9.8, -10.3], "CCSD(T)": [-9.5, -10.1, -10.8, -11.2], "range": [0.2, 0.7, 1.0, 0.9]}, "ωB97M-V_log10_chance_per_collision": [-0.2, -0.9, -1.5, -2.0], "ωB97M-V_limited_at_300_°C_by": "a saddle", "ωB97M-V_tunnelling_factor_at_the_highest_saddle": [1.0, 1.0, 1.0, 1.0]}, "doubts": ["Some of these results are doubtful; see the notes after them."], "notes_on_the_results": {"doubts": ["Its highest saddle lies below the free reactants in electronic energy, where transition-state theory overstates the rate. No barrier was sought on the way into the complex before it."]}, "run_times": ["search over shapes, conformers and spins, with the learned potential OrbMol-v2, 4 runs (4 to 13 atoms): 13 to 33 s each on 4 vCPUs (AMD EPYC, Intel Xeon).", "ωB97X-D3(BJ) relaxations and vibrations, and single points in four functionals, in PySCF, 4 runs (4 to 13 atoms): 15 to 282 s each on 4 vCPUs (AMD EPYC).", "search for a reaction's path, with the learned potential OrbMol-v2, 2 runs (17 atoms): 381 to 409 s each on 16 vCPUs (AMD EPYC, Intel Xeon).", "ωB97X-D3(BJ) saddle search and vibrations, and single points in four functionals, in PySCF (17 atoms): 435 s on 8 vCPUs (AMD EPYC).", "ωB97X-D3(BJ) relaxation of a complex, its vibrations, and single points in four functionals, in PySCF (17 atoms): 575 s on 8 vCPUs (Intel Xeon).", "CCSD(T) in a triple-zeta basis, and MP2 in that and a quadruple-zeta one, in PySCF (17 atoms): 1,023 s on 16 vCPUs (AMD EPYC).", "CCSD(T) in a triple-zeta basis, and MP2 in that and a quadruple-zeta one, in PySCF, 2 runs (12 to 13 atoms): 265 to 349 s each on 8 vCPUs (AMD EPYC).", "CCSD(T) in a triple-zeta basis, and MP2 in that and a quadruple-zeta one, in PySCF, 2 runs (4 to 5 atoms): 7 to 38 s each on 4 vCPUs (AMD EPYC)."]}